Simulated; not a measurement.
{"material": "P6₃/mmc Cr₂AlC(0001) on R-3c ZnCO₃(10-14)", "family": "metals on semiconductors and insulators", "design": {"substrate": "ZnCO3", "film": "Cr2AlC", "fit": 1}, "method": "One abrupt interface between two stoichiometric slabs in vacuum, at 0 K, with the film strained to the substrate. Indices are on the axes of each space group's standard setting. Each crystal was relaxed beforehand in r²SCAN+rVV10 in VASP. The learned potential PET-MAD ranked its faces and endings, and with D3 chose the arrangement, and but for magnetic metals and some other magnets set the film's thinning and inner displacements and each slab's far face, which DFT holds as they are. r²SCAN+rVV10 in our DFT code (PAW, 480 eV, dipole correction) relaxed up to 6 Å on each side of the interface, and the same atoms of each slab alone, for up to three pairs of endings. The values are those of the pair with the highest work of separation less the cost of its two cuts, which is the potential's less what the bare slabs gain in DFT. Band edges are those of the unstrained bulk crystals in HSE06, plus any spin–orbit shift from r²SCAN in VASP, lined up by the atoms' potentials in each slab's middle, and followed to the interface along any field there.", "check_against_measurements": {"summary": "The barriers were compared with published measurements on 249 pairs, whatever face was measured and with a pair's two barriers related by its measured gap, and were 0.45 eV off for electrons and 0.53 for holes (root mean square), with the largest misses on wide gaps. Their differences between two substrates under one metal beat predicting none, though for electrons only narrowly without the gaps of over 5 eV, but those between two metals on one substrate didn't: they were 0.44 eV off against 0.38, though 70% of those measured at 0.2 eV or more had the right sign. The works were compared with those of 62 pairs, mostly from liquid drops on ceramics or glass and then raised by 28% (the median by which the solid metals' calculated surface energies exceed their liquids' measured surface tensions), and were 0.76 J/m² too high on average, most of all on nitrides, SiC and diamond, and their differences were worse than predicting none (1.04 against 0.54 J/m²). The dipole is unchecked. Where two metals' barriers were calculated to differ by 0.65 eV or more, the measured difference was typically a third of that, so a ranking of metals is the calculation's, and may not hold in real contacts. The 25 electron barriers that were calculated at 0.6 eV or less, with 1.5 eV or more for holes, were 0.5 eV too low on average. About a fifth of the library was added after this comparison: most of its magnets, ordered alloys and semimetals, every crystal of over 24 atoms, and those with Pr, Nd or a noble gas. Eleven electron barriers with those metals, seven of them Cr's, were then 0.77 eV off, or 0.43 without Cr on BN, which was 2.2 eV too low. Three more were stopped unfinished.", "properties": {"electron barrier": {"bar": "missed, with an error in a change of substrate of 0.63 eV, against a bar of 0.40 and 1.31 for predicting no change", "least_change_taken_as_resolved": "0.65 eV"}, "hole barrier": {"bar": "missed, with an error in a change of substrate of 0.80 eV, against a bar of 0.40 and 1.71 for predicting no change", "least_change_taken_as_resolved": "0.8 eV"}}, "failed": {"a barrier's change between two metals on one substrate": "an error of 0.44 eV, against a bar of 0.40 and 0.38 for predicting no change", "work of separation": "an error in a change of 1.04 J/m², against a bar of 0.45 and 0.54 for predicting no change"}}, "known_limit": "Against measurements of liquid metals on crystals with a gap, this method's works of separation did worse than predicting no change. They are those of ideal, clean faces, and can be many times the measured ones, above all on diamond, SiC and nitrides. Our DFT code often warns that a k-mesh, which is shifted off Γ, lacks the crystal's symmetry. For 107 bulk crystals with that warning, the HSE06 gaps were within 0.1 eV of VASP's. Its effect on the slabs is untested.", "warnings": ["Cr₂AlC is taken to have no magnetic order, and so has no spin here, whether or not r²SCAN would give it a moment.", "Nothing tests how far the two crystals would react in time, or whether this interface could be grown. Other faces, endings or oxygen contents can give very different values."], "substrate": {"formula": "ZnCO3", "space_group": "R-3c", "lattice_lengths_A": [4.647, 4.647, 14.826], "face": "(10-14)", "cells_in_the_ending": 1, "outer_planes_before_relaxing": "O₂, Zn₂C₂O₂ at 0.8 Å, O₂ at 1.5 Å, O₂ at 2.7 Å", "on_the_relaxed_bare_face": "each element's outermost atom lies at a depth of 0.0 Å for O, 0.7 Å for C and 0.8 Å for Zn", "hse06_gap_eV": 5.84, "r2scan_rvv10_gap_without_spin_orbit_coupling_eV": 4.38, "spin_orbit_coupling_included": true, "bare_ionisation_energy_eV": 8.38, "bare_electron_affinity_eV": 2.54}, "film": {"formula": "Cr2AlC", "space_group": "P6_3/mmc", "lattice_lengths_A": [2.824, 2.824, 12.603], "face": "(0001)", "cells_in_the_ending": 1, "outer_planes_before_relaxing": "Cr, C at 1.1 Å, Cr at 2.1 Å", "on_the_relaxed_bare_face": "each element's outermost atom lies at a depth of 0.0 Å for Cr, 1.0 Å for C and 4.2 Å for Al", "note": "The lattice lengths are the unstrained crystal's, and the bare levels the strained film's.", "bare_work_function_eV": 4.74}, "fit": "10 cells of Cr₂AlC(0001) on 2 of ZnCO₃(10-14), with [1-100] along [1-210], in 67.8 Å² and 220 atoms; the film is strained by +3.3% and −5.0% in the plane and +0.4% along its normal", "values": {"electron_barrier_eV": 2.54, "hole_barrier_eV": 3.3, "work_of_separation_J_per_m2": 1.52, "shortest_distance_across_A": 2.0, "interface_dipole_eV": -0.33}, "standard_errors": {}, "definitions": {"electron_barrier_eV": "The substrate's conduction edge less the Fermi level.", "hole_barrier_eV": "The Fermi level less the substrate's valence edge.", "work_of_separation_J_per_m2": "The energy to part the interface into two relaxed slabs, with the film still strained.", "shortest_distance_across_A": "The shortest distance between an atom of the substrate and one of the film.", "interface_dipole_eV": "How far joining raises the film's levels against the substrate's, from where a common vacuum level puts them."}, "search": ["the learned potential PET-MAD, with D3's dispersion, relaxed 32 placings of 2 pairs of endings, and has a work of separation of 1.27 J/m² for this one", "ZnCO₃ ends, before relaxing and in one cell of its face, in O₂, Zn₂C₂O₂ at 0.8 Å, O₂ at 1.5 Å, O₂ at 2.7 Å", "Cr₂AlC ends, before relaxing and in one cell of its face, in Cr, C at 1.1 Å, Cr at 2.1 Å"], "other_endings": ["in the same DFT with Cr₂AlC ending in Al, Cr at 2.1 Å, which ranks 0.58 J/m² behind: electron barrier 2.56 eV, hole barrier 3.28 eV, dipole −0.57 eV and work of separation 0.91 J/m², with a bare work function of 4.53 eV for Cr₂AlC and Al–O nearest across (its joined cell's furthest atom, of O, moved 1.18 Å)"], "bonding": "shortest distance across 2.00 Å (Cr–O, the film's atom first); contacts within 1.17 times their covalent radii and 0.7 Å of both atoms' shortest: Cr–O 11.8 per nm² at 2.00–2.22 Å, Cr–Zn 7.4 per nm² at 2.64–2.81 Å", "structure": {"cell_A": [[4.647, 0.0, 0.0], [0.0, 14.59, 0.0], [0.0, 0.0, 44.8]], "symbols": "O O Zn Zn C C O O O O O O Zn Zn C C O O O O O O Zn Zn C C O O O O O O Zn Zn C C O O O O O O Zn Zn C C O O O O O O Zn Zn C C O O O O O O Zn Zn C C O O O O O O Zn Zn C C O O O O O O Zn Zn C C O O O O O O Zn Zn C C O O O O O O Zn Zn C C O O O O O O Zn Zn C C O O O O O O Zn Zn C C O O O O O O Zn Zn C C O O O O Al Cr C Cr Al Cr C Cr Al Cr C Cr Al Cr C Cr Al Cr C Cr Al Cr C Cr Al Cr C Cr Al Cr C Cr Al Cr C Cr Al Cr C Cr Al Cr C Cr Al Cr C Cr Al Cr C Cr Al Cr C Cr Al Cr C Cr Al Cr C Cr Al Cr C Cr Al Cr C Cr Al Cr C Cr Al Cr C Cr", "substrate_atoms": 140, "positions_from_the_learned_potential_A": [[1.59, 5.05, 7.17], [3.05, 1.4, 7.17], [4.6, 0.44, 8.0], [0.04, 4.08, 8.0], [2.39, 2.23, 7.84], [2.26, 5.88, 7.84], [1.09, 2.25, 7.79], [3.56, 5.9, 7.79], [2.99, 3.12, 8.6], [1.66, 6.77, 8.6], [3.98, 0.77, 9.93], [0.66, 4.42, 9.93], [2.34, 3.42, 10.61], [2.3, 7.07, 10.61], [0.01, 5.25, 10.65], [4.64, 1.61, 10.65], [3.37, 5.26, 10.62], [1.27, 1.61, 10.62], [0.64, 6.08, 11.4], [4.0, 2.44, 11.4], [1.68, 3.75, 12.61], [2.97, 0.1, 12.61], [4.65, 6.4, 13.37], [4.65, 2.75, 13.37], [2.32, 0.92, 13.37], [2.32, 4.57, 13.37], [1.03, 0.92, 13.37], [3.61, 4.57, 13.37], [2.97, 1.75, 14.12], [1.68, 5.39, 14.12], [4.0, 6.71, 15.34], [0.64, 3.06, 15.34], [2.32, 2.06, 16.09], [2.32, 5.71, 16.09], [4.65, 3.89, 16.09], [4.65, 0.24, 16.09], [3.36, 3.89, 16.09], [1.29, 0.24, 16.09], [0.64, 4.71, 16.85], [4.0, 1.06, 16.85], [1.68, 2.38, 18.06], [2.97, 6.02, 18.06], [4.65, 5.02, 18.82], [4.65, 1.37, 18.82], [2.32, 6.85, 18.82], [2.32, 3.2, 18.82], [1.03, 6.85, 18.82], [3.61, 3.2, 18.82], [2.97, 0.37, 19.58], [1.68, 4.02, 19.58], [3.96, 5.36, 20.84], [0.64, 1.64, 20.81], [2.37, 0.79, 21.43], [2.3, 4.32, 21.5], [0.03, 2.54, 21.53], [4.6, 6.17, 21.59], [3.39, 2.55, 21.51], [1.23, 6.21, 21.54], [0.68, 3.36, 22.23], [3.94, 6.95, 22.39], [1.84, 1.06, 23.52], [2.82, 4.54, 23.7], [4.32, 3.82, 24.9], [0.2, 0.13, 24.07], [2.0, 5.27, 24.31], [2.57, 1.7, 24.33], [0.78, 5.34, 23.98], [3.8, 1.93, 24.09], [2.4, 6.0, 25.33], [2.08, 2.1, 25.47], [1.59, 12.34, 7.17], [3.05, 8.69, 7.17], [4.6, 7.73, 8.0], [0.04, 11.38, 8.0], [2.39, 9.53, 7.84], [2.26, 13.18, 7.84], [1.09, 9.54, 7.79], [3.56, 13.19, 7.79], [2.99, 10.41, 8.6], [1.66, 14.06, 8.6], [3.98, 8.07, 9.93], [0.66, 11.71, 9.93], [2.34, 10.71, 10.61], [2.3, 14.36, 10.61], [0.01, 12.55, 10.65], [4.64, 8.9, 10.65], [3.37, 12.55, 10.62], [1.27, 8.9, 10.62], [0.64, 13.38, 11.4], [4.0, 9.73, 11.4], [1.68, 11.05, 12.61], [2.97, 7.4, 12.61], [4.65, 13.69, 13.37], [4.65, 10.04, 13.37], [2.32, 8.22, 13.37], [2.32, 11.87, 13.37], [1.03, 8.22, 13.37], [3.61, 11.87, 13.37], [2.97, 9.04, 14.12], [1.68, 12.69, 14.12], [4.0, 14.01, 15.34], [0.64, 10.36, 15.34], [2.32, 9.36, 16.09], [2.32, 13.0, 16.09], [4.65, 11.18, 16.09], [4.65, 7.53, 16.09], [3.36, 11.18, 16.09], [1.29, 7.53, 16.09], [0.64, 12.0, 16.85], [4.0, 8.35, 16.85], [1.68, 9.67, 18.06], [2.97, 13.32, 18.06], [4.65, 12.32, 18.82], [4.65, 8.67, 18.82], [2.32, 14.14, 18.82], [2.32, 10.49, 18.82], [1.03, 14.14, 18.82], [3.61, 10.49, 18.82], [2.97, 7.67, 19.58], [1.68, 11.31, 19.58], [4.04, 12.59, 20.85], [0.61, 9.07, 20.94], [2.31, 7.98, 21.49], [2.29, 11.61, 21.51], [4.62, 9.84, 21.74], [0.02, 13.41, 21.6], [3.33, 9.82, 21.78], [1.3, 13.4, 21.7], [0.62, 10.65, 22.52], [4.01, 14.27, 22.32], [1.63, 8.15, 23.55], [3.01, 12.04, 23.68], [0.03, 11.09, 24.5], [4.56, 7.12, 24.36], [2.54, 12.91, 24.46], [2.18, 8.86, 24.43], [1.27, 12.93, 24.76], [3.4, 8.68, 24.83], [3.29, 13.82, 24.99], [1.54, 9.82, 25.0], [1.96, 14.17, 37.63], [1.2, 1.03, 35.46], [0.45, 14.16, 34.39], [2.02, 14.16, 33.3], [1.28, 1.02, 31.2], [2.0, 14.14, 29.11], [0.44, 14.16, 27.98], [1.22, 1.09, 27.03], [1.96, 2.49, 37.63], [1.2, 3.95, 35.46], [0.45, 2.49, 34.39], [2.02, 2.49, 33.3], [1.29, 3.96, 31.2], [2.0, 2.48, 29.15], [0.4, 2.49, 28.06], [1.18, 3.9, 27.05], [4.28, 1.03, 37.63], [3.53, 2.49, 35.46], [2.77, 1.03, 34.39], [4.34, 1.03, 33.3], [3.6, 2.48, 31.2], [4.33, 1.01, 29.11], [2.77, 0.99, 28.05], [3.42, 2.52, 27.03], [1.96, 5.41, 37.63], [1.2, 6.87, 35.46], [0.45, 5.41, 34.39], [2.02, 5.41, 33.3], [1.29, 6.88, 31.19], [2.02, 5.44, 29.12], [0.45, 5.41, 28.0], [1.28, 6.81, 26.94], [4.28, 3.95, 37.63], [3.53, 5.41, 35.46], [2.77, 3.95, 34.39], [4.34, 3.95, 33.3], [3.61, 5.43, 31.2], [4.34, 3.97, 29.13], [2.76, 3.97, 28.08], [3.49, 5.41, 26.97], [1.96, 8.33, 37.63], [1.2, 9.78, 35.46], [0.45, 8.33, 34.39], [2.02, 8.32, 33.3], [1.29, 9.77, 31.2], [2.04, 8.34, 29.07], [0.49, 8.33, 27.93], [1.25, 9.86, 26.95], [4.28, 6.87, 37.63], [3.53, 8.32, 35.46], [2.77, 6.87, 34.39], [4.34, 6.86, 33.3], [3.61, 8.33, 31.19], [4.38, 6.89, 29.07], [2.82, 6.92, 28.01], [3.58, 8.38, 26.91], [1.96, 11.25, 37.63], [1.2, 12.7, 35.46], [0.45, 11.24, 34.39], [2.02, 11.24, 33.3], [1.28, 12.7, 31.21], [2.02, 11.24, 29.14], [0.46, 11.25, 28.06], [1.19, 12.68, 26.93], [4.28, 9.79, 37.63], [3.53, 11.24, 35.46], [2.77, 9.78, 34.39], [4.34, 9.78, 33.3], [3.62, 11.24, 31.2], [4.37, 9.75, 29.1], [2.8, 9.8, 28.02], [3.56, 11.26, 27.03], [4.28, 12.71, 37.63], [3.53, 14.16, 35.46], [2.77, 12.7, 34.39], [4.34, 12.7, 33.3], [3.6, 14.16, 31.2], [4.35, 12.72, 29.11], [2.75, 12.69, 28.04], [3.5, 14.1, 26.96]], "relaxed_positions_A": [[1.59, 5.05, 7.17], [3.05, 1.4, 7.17], [4.6, 0.44, 8.0], [0.04, 4.08, 8.0], [2.39, 2.23, 7.84], [2.26, 5.88, 7.84], [1.09, 2.25, 7.79], [3.56, 5.9, 7.79], [2.99, 3.12, 8.6], [1.66, 6.77, 8.6], [3.98, 0.77, 9.93], [0.66, 4.42, 9.93], [2.34, 3.42, 10.61], [2.3, 7.07, 10.61], [0.01, 5.25, 10.65], [4.64, 1.61, 10.65], [3.37, 5.26, 10.62], [1.27, 1.61, 10.62], [0.64, 6.08, 11.4], [4.0, 2.44, 11.4], [1.68, 3.75, 12.61], [2.97, 0.1, 12.61], [4.65, 6.4, 13.37], [4.65, 2.75, 13.37], [2.32, 0.92, 13.37], [2.32, 4.57, 13.37], [1.03, 0.92, 13.37], [3.61, 4.57, 13.37], [2.97, 1.75, 14.12], [1.68, 5.39, 14.12], [4.0, 6.71, 15.34], [0.64, 3.06, 15.34], [2.32, 2.06, 16.09], [2.32, 5.71, 16.09], [4.65, 3.89, 16.09], [4.65, 0.24, 16.09], [3.36, 3.89, 16.09], [1.29, 0.24, 16.09], [0.64, 4.71, 16.85], [4.0, 1.06, 16.85], [1.68, 2.38, 18.06], [2.97, 6.02, 18.06], [4.65, 5.02, 18.82], [4.65, 1.37, 18.82], [2.32, 6.85, 18.82], [2.32, 3.2, 18.82], [1.03, 6.85, 18.82], [3.61, 3.2, 18.82], [2.97, 0.37, 19.58], [1.68, 4.02, 19.58], [3.95, 5.36, 20.8], [0.66, 1.64, 20.76], [2.37, 0.7, 21.49], [2.31, 4.28, 21.52], [0.03, 2.52, 21.48], [4.6, 6.16, 21.56], [3.38, 2.51, 21.44], [1.23, 6.19, 21.5], [0.64, 3.35, 22.2], [3.94, 6.93, 22.37], [1.78, 1.04, 23.48], [2.78, 4.51, 23.64], [4.27, 3.77, 24.85], [0.26, 0.18, 24.45], [1.98, 5.27, 24.26], [2.57, 1.68, 24.24], [0.74, 5.32, 23.97], [3.78, 1.92, 23.96], [2.41, 6.0, 25.25], [2.12, 2.07, 25.41], [1.59, 12.34, 7.17], [3.05, 8.69, 7.17], [4.6, 7.73, 8.0], [0.04, 11.38, 8.0], [2.39, 9.53, 7.84], [2.26, 13.18, 7.84], [1.09, 9.54, 7.79], [3.56, 13.19, 7.79], [2.99, 10.41, 8.6], [1.66, 14.06, 8.6], [3.98, 8.07, 9.93], [0.66, 11.71, 9.93], [2.34, 10.71, 10.61], [2.3, 14.36, 10.61], [0.01, 12.55, 10.65], [4.64, 8.9, 10.65], [3.37, 12.55, 10.62], [1.27, 8.9, 10.62], [0.64, 13.38, 11.4], [4.0, 9.73, 11.4], [1.68, 11.05, 12.61], [2.97, 7.4, 12.61], [4.65, 13.69, 13.37], [4.65, 10.04, 13.37], [2.32, 8.22, 13.37], [2.32, 11.87, 13.37], [1.03, 8.22, 13.37], [3.61, 11.87, 13.37], [2.97, 9.04, 14.12], [1.68, 12.69, 14.12], [4.0, 14.01, 15.34], [0.64, 10.36, 15.34], [2.32, 9.36, 16.09], [2.32, 13.0, 16.09], [4.65, 11.18, 16.09], [4.65, 7.53, 16.09], [3.36, 11.18, 16.09], [1.29, 7.53, 16.09], [0.64, 12.0, 16.85], [4.0, 8.35, 16.85], [1.68, 9.67, 18.06], [2.97, 13.32, 18.06], [4.65, 12.32, 18.82], [4.65, 8.67, 18.82], [2.32, 14.14, 18.82], [2.32, 10.49, 18.82], [1.03, 14.14, 18.82], [3.61, 10.49, 18.82], [2.97, 7.67, 19.58], [1.68, 11.31, 19.58], [4.04, 12.62, 20.84], [0.62, 9.02, 20.86], [2.31, 7.96, 21.52], [2.32, 11.6, 21.56], [4.65, 9.81, 21.67], [0.04, 13.44, 21.6], [3.35, 9.78, 21.72], [1.33, 13.4, 21.65], [0.64, 10.62, 22.44], [4.06, 14.28, 22.33], [1.59, 8.14, 23.51], [3.04, 12.02, 23.57], [-0.02, 11.1, 24.6], [4.57, 7.1, 24.42], [2.53, 12.86, 24.35], [2.15, 8.85, 24.39], [1.27, 12.81, 24.67], [3.36, 8.63, 24.79], [3.22, 13.8, 24.9], [1.52, 9.82, 24.94], [1.93, 14.14, 37.55], [1.18, 1.0, 35.38], [0.42, 14.13, 34.31], [1.99, 14.13, 33.22], [1.27, 0.98, 31.15], [1.96, 14.11, 29.04], [0.42, 14.15, 27.91], [1.2, 1.07, 26.94], [1.93, 2.47, 37.55], [1.18, 3.92, 35.38], [0.42, 2.46, 34.31], [1.99, 2.46, 33.22], [1.29, 3.93, 31.15], [1.96, 2.43, 29.11], [0.38, 2.45, 28.0], [1.17, 3.87, 27.02], [4.26, 1.01, 37.55], [3.5, 2.46, 35.38], [2.75, 1.0, 34.31], [4.32, 1.0, 33.22], [3.61, 2.45, 31.15], [4.3, 0.98, 29.05], [2.74, 0.95, 27.99], [3.38, 2.48, 26.98], [1.93, 5.38, 37.55], [1.18, 6.84, 35.38], [0.42, 5.38, 34.31], [1.99, 5.38, 33.22], [1.28, 6.85, 31.14], [1.98, 5.42, 29.06], [0.42, 5.37, 27.93], [1.26, 6.75, 26.87], [4.26, 3.92, 37.55], [3.5, 5.38, 35.38], [2.75, 3.92, 34.31], [4.32, 3.92, 33.22], [3.61, 5.41, 31.14], [4.3, 3.94, 29.1], [2.74, 3.93, 28.05], [3.44, 5.37, 26.92], [1.93, 8.3, 37.55], [1.18, 9.76, 35.38], [0.42, 8.3, 34.31], [1.99, 8.3, 33.22], [1.29, 9.74, 31.14], [2.0, 8.3, 29.02], [0.48, 8.28, 27.86], [1.24, 9.79, 26.92], [4.26, 6.84, 37.55], [3.5, 8.3, 35.38], [2.75, 6.84, 34.31], [4.32, 6.84, 33.22], [3.61, 8.29, 31.13], [4.34, 6.85, 29.01], [2.79, 6.89, 27.94], [3.55, 8.35, 26.87], [1.93, 11.22, 37.55], [1.18, 12.67, 35.38], [0.42, 11.22, 34.31], [1.99, 11.21, 33.22], [1.28, 12.67, 31.14], [1.98, 11.22, 29.08], [0.45, 11.22, 27.98], [1.18, 12.67, 26.89], [4.26, 9.76, 37.55], [3.5, 11.21, 35.38], [2.75, 9.76, 34.31], [4.32, 9.75, 33.22], [3.62, 11.21, 31.13], [4.34, 9.72, 29.04], [2.77, 9.76, 27.98], [3.54, 11.21, 26.99], [4.26, 12.68, 37.55], [3.5, 14.13, 35.38], [2.75, 12.67, 34.31], [4.32, 12.67, 33.22], [3.6, 14.13, 31.14], [4.31, 12.7, 29.04], [2.74, 12.66, 27.97], [3.49, 14.09, 26.9]], "largest_force_eV_per_A": 0.16}, "run_times": ["structure search with the learned potential PET-MAD and D3 (220 atoms): 1,187 s on 16 vCPUs (AMD EPYC).", "r²SCAN+rVV10 potentials and edges of a bulk crystal in our DFT code (10 atoms): 5 s on 16 vCPUs (AMD EPYC).", "HSE06 band edges of a bulk crystal in our DFT code (10 atoms): 6 s on 16 vCPUs (AMD EPYC).", "r²SCAN+rVV10 relaxation of a slab in our DFT code, 7 runs (80 to 220 atoms): 47 to 4,325 s each on 16 vCPUs (Intel Xeon).", "r²SCAN+rVV10 single point of a slab in our DFT code, 5 runs (80 to 220 atoms): 30 to 707 s each on 16 vCPUs (Intel Xeon)."]}